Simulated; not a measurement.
{"step": "CH3CH2CH2CH* → CH3CH2CH2C* + H*", "face": "CoSi(100)", "method": "r²SCAN+rVV10 single points in two plane-wave PAW programs, our DFT code and VASP 6.6.1 (at 600 eV, mostly on its GW or hard potentials, with real-space projectors and from a rough start in RPBE), on a saddle and the minima on its two sides, as rev-vdW-DF2 made them from a learned potential's path. They share the slab of 96 atoms, the k-mesh and the smearing. Both values are without spin, so that they can be compared. rev-vdW-DF2 found no moment at the saddle, though r²SCAN may have a lower, magnetic state. The minima needn't be the lowest states of the reactants and products, and a star marks what is adsorbed. This tests the programs, and says nothing of the functional's own error.", "bonded": {"before": "C to 2 Co and 1 Si; H to 1 Co", "top": "C to 2 Co and 1 Si; H to 1 Co", "after": "C to 2 Co and 1 Si; H to 1 Co and 1 Si"}, "top_above_the_minimum_before_it_eV": {"our DFT code": 0.206, "VASP": 0.205, "difference": "0.001 eV, 0.5% of their mean size"}, "top_above_the_minimum_after_it_eV": {"our DFT code": 0.248, "VASP": 0.243, "difference": "0.005 eV, 2.0% of their mean size"}, "run_times": ["r²SCAN+rVV10 single point on a slab in our DFT code, with a search for lower electronic states, 3 runs (108 atoms): 228 to 262 s each on 16 vCPUs (AMD EPYC)."]}